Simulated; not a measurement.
{"property": "ideal tensile strength", "host": "Ti2AlC", "host_structure": "MAX-phase", "load": "tension along [2 -1 -1 0]", "series": ["Ideal strengths of MAX-phase Ti2AlC", "The ideal strength of MAX-phase crystals in tension along [2 -1 -1 0]"], "definition": "The crystal is stretched along [2 -1 -1 0], which is z, with its atoms and the other five stresses relaxed. The x axis is along [0 0 0 1]. The ideal strength is the first peak of the true stress against the engineering strain, along a path that keeps the cell's periodicity and the symmetry that the load leaves. It is an upper bound for a crystal with no defects, and real ones usually fail far below it.", "method": "r²SCAN, PBEsol and RPBE each relaxed the crystal and followed its own path, in VASP 6.6.1 (a patched build), in a cell of 8 atoms with 1,024 k-points and Methfessel–Paxton smearing of 0.2 eV. All values are from plane waves to 600 eV and the PAW datasets Ti_sv_GW, Al and C_GW_new. Stresses were corrected for the basis's Pulay stress. An optimiser of ours relaxed whatever the load's symmetry leaves free, until what was left should change the stress by about 1% or 0.02 GPa, though a point, even the peak, can be some 6% high where the crystal is about to give way. The highest point was then nudged, within that symmetry, and relaxed again more tightly. A fall of under 2% or 0.12 GPa isn't counted as a peak. The peak is the highest calculated point, so its strain can be off by half a step, and its stress can be about 2% low. The runs had no spin, and at the highest stress a start from parallel moments found no lower state. r²SCAN's path was tested near its highest stress, and further back if it was unstable there. The test took the phonons by finite displacements (Phonopy), at the 4 wavevectors of a supercell of 32 atoms with 108 k-points, and long waves in every direction from the elastic constants under that stress. It misses instabilities at other wavevectors, and any that has healed by that strain. Wavevectors are in the conventional cell's reciprocal vectors. There is no spin–orbit coupling, zero-point motion or temperature.", "known_errors": "On the cases calculated so far, the main method missed its check against published measurements, most of them taken from abstracts or at second hand: the limit in tension should be at least the strength of the best whiskers, nanowires and sheets, and was 2.4 times that at the median of 31 axes. But it was over 10% below in 5, mostly fcc metals along [1 1 0], whose measurements are themselves doubtful. Over all, the order was right in 84% of the pairs whose measurements differ by over 30%. In a sample of cases, a finer k-mesh with less smearing moved most peaks by under 1%, but several metals' by up to 7%. Where a curve pauses, the mesh can also decide whether that pause counts as the first peak, and so change the value severalfold. Single points in a second code, our DFT code, on the same structures gave most peak stresses within 2%, and all over 1 GPa within 6%. A metal's first slope is less certain than its peak. ", "peak_stress_GPa": {"r2SCAN": 33.6, "PBEsol": 31.9, "RPBE": 29.8}, "agreement": "The methods span 3.8 GPa, or 12% of their mean size.", "strain_at_the_peak_percent": {"r2SCAN": 20.0, "PBEsol": 20.0, "RPBE": 20.0}, "how_the_path_ends": {"r2SCAN, PBEsol and RPBE": "The stress passes through a smooth peak."}, "earlier_instability": "In r²SCAN no tested phonon or long wave is clearly unstable at a strain of 20.0%, where the stress is 100% of its highest.", "peak_stress_over_modulus_under_this_load_r2SCAN": 0.111, "unstrained_crystal": {"space_group": "P6_3/mmc (194)", "conventional_cell_to_which_the_indices_refer": {"r2SCAN": {"a_ang": 3.055, "c_ang": 13.712, "gamma": 120.0}, "PBEsol": {"a_ang": 3.038, "c_ang": 13.639, "gamma": 120.0}, "RPBE": {"a_ang": 3.085, "c_ang": 13.837, "gamma": 120.0}}, "modulus_under_this_load_from_the_elastic_constants_r2SCAN_GPa": 303, "the_same_from_a_parabola_through_the_path's_first_three_points_r2SCAN_GPa": 303, "structure_r2SCAN": {"cell_ang": [[0.0, 0.0, 3.055], [0.0, -2.645, -1.527], [13.712, 0.0, 0.0]], "atoms_ang": ["Ti 8.001 -1.764 0.000", "Ti 1.145 -0.882 1.527", "Ti 5.711 -0.882 1.527", "Ti 12.567 -1.764 0.000", "Al 3.428 -1.764 0.000", "Al 10.284 -0.882 1.527", "C 0.000 0.000 0.000", "C 6.856 0.000 0.000"]}}, "path_r2SCAN": {"columns": ["strain_percent", "stress_GPa", "energy_meV_per_atom", "volume_change_percent", "strain_along_x_percent", "strain_along_y_percent", "the_Al–Al_bond_that_stretches_most_ang"], "rows": ["0.0 | 0.0 | 0.0 | 0.0 | 0.0 | 0.0 | 3.055", "1.0 | 2.94 | 1.3 | 0.7 | -0.2 | -0.2 | 3.085", "2.5 | 7.06 | 7.8 | 1.6 | -0.4 | -0.4 | 3.131", "5.0 | 13.2 | 29.7 | 3.2 | -0.9 | -0.8 | 3.207", "7.5 | 18.5 | 63.5 | 4.8 | -1.3 | -1.2 | 3.284", "10.0 | 23.0 | 107.3 | 6.4 | -1.7 | -1.6 | 3.36", "12.5 | 26.7 | 159.2 | 7.8 | -2.1 | -2.1 | 3.436", "15.0 | 29.9 | 217.7 | 9.1 | -2.6 | -2.6 | 3.513", "17.5 | 32.3 | 281.2 | 10.4 | -3.0 | -3.2 | 3.589", "20.0 | 33.6 | 347.8 | 11.1 | -3.4 | -4.1 | 3.666", "21.2 | 33.4 | 381.1 | 10.9 | -3.7 | -5.0 | 3.704", "22.5 | 30.0 | 412.0 | 8.5 | -3.9 | -7.8 | 3.742"]}, "tests_of_stability_r2SCAN": {"columns": ["strain_percent", "lowest_phonon", "stiffness_of_the_softest_long_wave_GPa"], "rows": ["20.0 | 1.83 THz at Γ | 5.5"]}, "path_PBEsol_strain_percent_and_stress_GPa": "0.0 0.01; 1.0 2.88; 2.5 6.91; 5.0 13.0; 7.5 18.2; 10.0 22.7; 12.5 26.4; 15.0 29.4; 17.5 31.5; 19.1 31.8; 20.0 31.9; 21.2 31.1; 22.5 25.6", "path_RPBE_strain_percent_and_stress_GPa": "0.0 0.0; 1.0 2.64; 2.5 6.33; 5.0 11.8; 7.5 16.6; 10.0 20.6; 12.5 24.0; 15.0 26.7; 17.5 28.7; 20.0 29.8; 21.2 29.7; 22.5 28.6", "at_the_highest_stress_r2SCAN": {"space_group": "Cmcm (63)", "stresses_xx_yy_zz_yz_xz_xy_GPa_tension_positive": [-0.01, 0.05, 33.6, 0.0, 0.0, 0.0], "bonds_in_the_cell_with_their_lengths_unstrained_and_here_ang": ["2 Al–Al: 3.05 to 3.67", "8 Ti–C: 2.10 to 2.30", "4 Al–Al: 3.05 to 3.13", "4 Ti–Al: 2.88 to 2.93", "8 Ti–Al: 2.88 to 2.92", "4 Ti–C: 2.10 to 2.03"], "structure": {"cell_ang": [[0.0, 0.0, 3.666], [0.0, -2.537, -1.833], [13.24, 0.0, 0.0]], "atoms_ang": ["Ti 7.733 -1.702 0.000", "Ti 1.113 -0.835 1.833", "Ti 5.507 -0.835 1.833", "Ti 12.127 -1.702 0.000", "Al 3.310 -1.429 0.000", "Al 9.930 -1.108 1.833", "C 0.000 0.000 0.000", "C 6.620 0.000 0.000"]}}, "run_times": ["r²SCAN relaxation of the crystal, in VASP (8 atoms): 988 s on 32 vCPUs (AMD EPYC).", "r²SCAN relaxations along the path, in VASP, 3 runs (8 atoms): 481 to 1,338 s each on 32 vCPUs (AMD EPYC).", "r²SCAN single point at the peak, and a trial of moments, in VASP (8 atoms): 508 s on 32 vCPUs (AMD EPYC).", "r²SCAN phonons and stiffness of the unstrained crystal, in VASP (32 atoms): 6,806 s on 32 vCPUs (AMD EPYC).", "r²SCAN phonons and stiffness of the strained crystal, in VASP (32 atoms): 14,885 s on 32 vCPUs (AMD EPYC).", "PBEsol relaxation of the crystal, in VASP (8 atoms): 136 s on 32 vCPUs (AMD EPYC).", "PBEsol relaxations along the path, in VASP, 2 runs (8 atoms): 359 to 1,259 s each on 32 vCPUs (AMD EPYC).", "RPBE relaxation of the crystal, in VASP (8 atoms): 148 s on 32 vCPUs (Intel Xeon).", "RPBE relaxations along the path, in VASP (8 atoms): 1,188 s on 32 vCPUs (Intel Xeon)."]}